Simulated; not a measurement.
{"formula": "Ra3CaSn2O6", "space_group": "P-3m1", "property": "band gap", "method": {"name": "HSE06, without phonons or spin–orbit coupling, but for the values that name the coupling", "program": "dft", "known_error": "In our tests on 31 oxides and halides of Zn, Cd, Ga, In, Ge, Sn or Sb, HSE06's gap was nearly always narrower than the measured one, by 0.55 eV on average."}, "notes": ["The change that spin–orbit coupling makes to the gap is from HSE06 made self-consistent with it.", "The remaining notes are on the crystal's structure and ground state.", "Nearly all the compounds of Ra from which the hull is built are copies of like elements' compounds, so a missing competing phase is likelier than usual."], "values": {"band_gap_eV": 2.51, "gap_type": "indirect", "valence_top_at": "Γ", "conduction_bottom_at": "K", "least_direct_gap_eV": 2.82, "least_direct_gap_at": "Γ", "band_gap_with_spin_orbit_eV": 2.51, "least_direct_gap_with_spin_orbit_eV": 2.8}, "structure": {"cell": {"a": 6.192, "c": 7.288}, "sites": [["Ra", "1a", 0, 0, 0], ["Ra", "2d", "1/3", "2/3", 0.3689], ["Ca", "1b", 0, 0, 0.5], ["Sn", "2d", "1/3", "2/3", 0.8415], ["O", "6i", 0.1731, 0.8269, 0.6925]], "relaxed_in": "r²SCAN", "starting_structure": "a guess, made by putting other elements into another crystal's structure, with its cell estimated from like compounds, by learned potentials and a fit to DFT's volumes"}, "ground_state": {"method": "r²SCAN", "program": "dft", "energy_above_hull_meV_per_atom": 0, "band_gap_eV": 2.14, "band_gap_with_spin_orbit_eV": 2.14, "magnetic_order": "none"}, "run_times": {"this_property": ["HSE06 single point with band energies (12 atoms, 4×4×4 k-mesh, bands at 3 k-points): 57 s on 32 vCPUs (Intel Xeon).", "HSE06 single point (12 atoms, 18 k-points): 13 s on 16 vCPUs (Intel Xeon).", "HSE06+SOC single point (12 atoms, 18 k-points): 4.3 min on 32 vCPUs (Intel Xeon).", "Together these used 2.8 vCPU-hours."]}}